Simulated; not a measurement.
{"material": "P6₃/mmc Pt₂B(0001) on I-42m Cu₂HgGeS₄(110)", "family": "metals on semiconductors and insulators", "design": {"substrate": "Cu2HgGeS4", "film": "Pt2B", "fit": 1}, "method": "One abrupt interface between two stoichiometric slabs in vacuum, at 0 K, with the film strained to the substrate. Indices are on the axes of each space group's standard setting. Each crystal was relaxed beforehand in r²SCAN+rVV10 in VASP. The learned potential PET-MAD ranked its faces and endings, and with D3 chose the arrangement, and but for magnetic metals and some other magnets set the film's thinning and inner displacements and each slab's far face, which DFT holds as they are. r²SCAN+rVV10 in our DFT code (PAW, 480 eV, dipole correction) relaxed up to 6 Å on each side of the interface, and the same atoms of each slab alone, for up to three pairs of endings. The values are those of the pair with the highest work of separation less the cost of its two cuts, which is the potential's less what the bare slabs gain in DFT. Band edges are those of the unstrained bulk crystals in HSE06, plus any spin–orbit shift from r²SCAN in VASP, lined up by the atoms' potentials in each slab's middle, and followed to the interface along any field there.", "check_against_measurements": {"summary": "The barriers were compared with published measurements on 249 pairs, whatever face was measured and with a pair's two barriers related by its measured gap, and were 0.45 eV off for electrons and 0.53 for holes (root mean square), with the largest misses on wide gaps. Their differences between two substrates under one metal beat predicting none, though for electrons only narrowly without the gaps of over 5 eV, but those between two metals on one substrate didn't: they were 0.44 eV off against 0.38, though 70% of those measured at 0.2 eV or more had the right sign. The works were compared with those of 62 pairs, mostly from liquid drops on ceramics or glass and then raised by 28% (the median by which the solid metals' calculated surface energies exceed their liquids' measured surface tensions), and were 0.76 J/m² too high on average, most of all on nitrides, SiC and diamond, and their differences were worse than predicting none (1.04 against 0.54 J/m²). The dipole is unchecked. Where two metals' barriers were calculated to differ by 0.65 eV or more, the measured difference was typically a third of that, so a ranking of metals is the calculation's, and may not hold in real contacts. The 25 electron barriers that were calculated at 0.6 eV or less, with 1.5 eV or more for holes, were 0.5 eV too low on average. About a fifth of the library was added after this comparison: most of its magnets, ordered alloys and semimetals, every crystal of over 24 atoms, and those with Pr, Nd or a noble gas. Eleven electron barriers with those metals, seven of them Cr's, were then 0.77 eV off, or 0.43 without Cr on BN, which was 2.2 eV too low. Three more were stopped unfinished.", "properties": {"electron barrier": {"bar": "missed, with an error in a change of substrate of 0.63 eV, against a bar of 0.40 and 1.31 for predicting no change", "least_change_taken_as_resolved": "0.65 eV"}, "hole barrier": {"bar": "missed, with an error in a change of substrate of 0.80 eV, against a bar of 0.40 and 1.71 for predicting no change", "least_change_taken_as_resolved": "0.8 eV"}}, "failed": {"a barrier's change between two metals on one substrate": "an error of 0.44 eV, against a bar of 0.40 and 0.38 for predicting no change", "work of separation": "an error in a change of 1.04 J/m², against a bar of 0.45 and 0.54 for predicting no change"}}, "known_limit": "Against measurements of liquid metals on crystals with a gap, this method's works of separation did worse than predicting no change. They are those of ideal, clean faces, and can be many times the measured ones, above all on diamond, SiC and nitrides. Our DFT code often warns that a k-mesh, which is shifted off Γ, lacks the crystal's symmetry. For 107 bulk crystals with that warning, the HSE06 gaps were within 0.1 eV of VASP's. Its effect on the slabs is untested.", "warnings": ["Spin–orbit coupling may close or invert Cu₂HgGeS₄'s gap, which these edges don't allow for, so they may be out by a few tenths of an eV.", "Nothing tests how far the two crystals would react in time, or whether this interface could be grown. Other faces, endings or oxygen contents can give very different values."], "caution": "Some of these results are doubtful; see the notes after them.", "substrate": {"formula": "Cu2HgGeS4", "space_group": "I-42m", "lattice_lengths_A": [5.491, 5.491, 10.44], "face": "(110)", "cells_in_the_ending": 1, "outer_planes_before_relaxing": "CuS, HgGeS₂ at 1.9 Å (the cut goes through a plane of Cu₂S₂, and leaves it partly filled, with CuS)", "on_the_relaxed_bare_face": "each element's outermost atom lies at a depth of 0.0 Å for S, 0.8 Å for Cu, 1.9 Å for Ge and 2.4 Å for Hg", "hse06_gap_eV": 1.08, "r2scan_rvv10_gap_without_spin_orbit_coupling_eV": 0.31, "spin_orbit_coupling_included": true, "bare_ionisation_energy_eV": 6.08, "bare_electron_affinity_eV": 5.0}, "film": {"formula": "Pt2B", "space_group": "P6_3/mmc", "lattice_lengths_A": [2.923, 2.923, 10.326], "face": "(0001)", "cells_in_the_ending": 1, "outer_planes_before_relaxing": "Pt, B at 1.4 Å, Pt at 2.8 Å", "on_the_relaxed_bare_face": "each element's outermost atom lies at a depth of 0.0 Å for Pt and 1.4 Å for B", "note": "The lattice lengths are the unstrained crystal's, and the bare levels the strained film's.", "bare_work_function_eV": 5.42}, "fit": "11 cells of Pt₂B(0001) on 2 of Cu₂HgGeS₄(110), with [5-4-10] along [1-10], in 81.1 Å² and 195 atoms; the film is strained by +2.5% and −2.9% in the plane and +0.3% along its normal", "values": {"electron_barrier_eV": 0.63, "hole_barrier_eV": 0.45, "work_of_separation_J_per_m2": 1.74, "shortest_distance_across_A": 2.28, "interface_dipole_eV": -0.21}, "standard_errors": {"electron_barrier_eV": 0.2, "hole_barrier_eV": 0.2, "interface_dipole_eV": 0.2}, "definitions": {"electron_barrier_eV": "The substrate's conduction edge less the Fermi level.", "hole_barrier_eV": "The Fermi level less the substrate's valence edge.", "work_of_separation_J_per_m2": "The energy to part the interface into two relaxed slabs, with the film still strained.", "shortest_distance_across_A": "The shortest distance between an atom of the substrate and one of the film.", "interface_dipole_eV": "How far joining raises the film's levels against the substrate's, from where a common vacuum level puts them.", "standard_errors": "Rough allowances for tied endings, a field in a slab, charge in r²SCAN's bands or a semimetal's gap on the k-mesh. They aren't statistical, and leave out the method's own error."}, "search": ["the learned potential PET-MAD, with D3's dispersion, relaxed 32 placings, and has a work of separation of 1.61 J/m² for this one", "Cu₂HgGeS₄ ends, before relaxing and in one cell of its face, in CuS, HgGeS₂ at 1.9 Å (the cut goes through a plane of Cu₂S₂, and leaves it partly filled, with CuS)", "Pt₂B ends, before relaxing and in one cell of its face, in Pt, B at 1.4 Å, Pt at 2.8 Å"], "other_endings": [], "bonding": "shortest distance across 2.28 Å (Pt–S, the film's atom first); contacts within 1.17 times their covalent radii and 0.7 Å of both atoms' shortest: Pt–S 4.9 per nm² at 2.28–2.74 Å, Pt–Cu 7.4 per nm² at 2.55–2.85 Å, Pt–Hg 4.9 per nm² at 2.76–3.13 Å", "structure": {"cell_A": [[4.635, 6.231, 0.0], [-8.377, 6.231, 0.0], [0.0, 0.0, 51.2]], "symbols": "Cu S Hg Ge S S S Cu Cu S Hg Ge S S S Cu Cu S Hg Ge S S S Cu Cu S Hg Ge S S S Cu Cu S Hg Ge S S S Cu Cu S Hg Ge S S S Cu Cu S Hg Ge S S S Cu Cu S Hg Ge S S S Cu Cu S Hg Ge S S S Cu Cu S Hg Ge S S S Cu Cu S Hg Ge S S S Cu Cu S Hg Ge S S S Cu Pt B Pt Pt B Pt Pt B Pt Pt B Pt Pt B Pt Pt B Pt Pt B Pt Pt B Pt Pt B Pt Pt B Pt Pt B Pt Pt B Pt Pt B Pt Pt B Pt Pt B Pt Pt B Pt Pt B Pt Pt B Pt Pt B Pt Pt B Pt Pt B Pt Pt B Pt Pt B Pt Pt B Pt Pt B Pt Pt B Pt Pt B Pt Pt B Pt Pt B Pt Pt B Pt Pt B Pt Pt B Pt Pt B Pt", "substrate_atoms": 96, "positions_from_the_learned_potential_A": [[-4.66, 6.71, 7.46], [-2.72, 6.94, 6.67], [-5.64, 9.33, 9.07], [4.58, 6.24, 8.55], [-6.25, 6.87, 8.85], [-3.46, 10.24, 8.55], [-2.96, 7.06, 10.42], [-1.0, 3.14, 10.58], [-5.05, 6.19, 10.7], [1.16, 3.95, 10.84], [-8.38, 6.23, 12.58], [-6.06, 9.35, 12.58], [-3.88, 9.9, 12.58], [-5.97, 7.1, 12.58], [1.18, 3.96, 14.33], [-5.12, 6.23, 14.53], [-0.94, 3.12, 14.53], [-3.01, 7.08, 14.72], [2.32, 3.12, 16.47], [-8.38, 6.23, 16.47], [-6.2, 6.79, 16.47], [-3.65, 10.22, 16.47], [-3.01, 7.08, 18.21], [-0.94, 3.12, 18.41], [-5.12, 6.23, 18.41], [1.18, 3.96, 18.6], [0.0, 0.0, 20.35], [2.32, 3.12, 20.35], [-3.88, 9.9, 20.35], [-5.97, 7.1, 20.35], [1.18, 3.96, 22.1], [-5.12, 6.23, 22.29], [-0.94, 3.12, 22.29], [-3.01, 7.08, 22.49], [2.32, 3.12, 24.23], [0.0, 0.0, 24.23], [-6.2, 6.79, 24.23], [-3.65, 10.22, 24.23], [-2.91, 6.99, 26.1], [-0.96, 3.04, 26.17], [1.44, 6.32, 26.2], [1.1, 4.03, 26.22], [-0.07, 0.22, 28.95], [2.22, 3.09, 27.92], [-4.06, 10.08, 27.92], [-6.04, 7.13, 28.08], [0.97, 4.1, 29.51], [-2.06, 1.91, 29.35], [1.84, 6.71, 7.46], [-0.85, 0.71, 6.67], [-3.77, 3.1, 9.07], [-1.93, 6.24, 8.55], [0.25, 6.87, 8.85], [-1.59, 4.01, 8.55], [-1.09, 0.83, 10.42], [-2.87, 9.37, 10.58], [1.45, 6.19, 10.7], [-0.72, 10.18, 10.84], [-1.87, 6.23, 12.58], [0.45, 9.35, 12.58], [-2.01, 3.67, 12.58], [0.54, 7.1, 12.58], [-0.69, 10.19, 14.33], [1.38, 6.23, 14.53], [-2.81, 9.35, 14.53], [-1.14, 0.84, 14.72], [0.45, 9.35, 16.47], [-1.87, 6.23, 16.47], [0.31, 6.79, 16.47], [-1.78, 3.98, 16.47], [-1.14, 0.84, 18.21], [-2.81, 9.35, 18.41], [1.38, 6.23, 18.41], [-5.32, 3.96, 18.6], [-1.87, 6.23, 20.35], [0.45, 9.35, 20.35], [-2.01, 3.67, 20.35], [0.54, 7.1, 20.35], [-5.32, 3.96, 22.1], [1.38, 6.23, 22.29], [-2.81, 9.35, 22.29], [-1.14, 0.84, 22.49], [0.45, 9.35, 24.23], [-1.87, 6.23, 24.23], [0.31, 6.79, 24.23], [-1.78, 3.98, 24.23], [-1.03, 0.78, 26.05], [-2.85, 9.25, 26.18], [-5.09, 6.3, 26.2], [-0.77, 10.23, 26.19], [-2.14, 6.48, 28.9], [-4.17, 3.17, 27.87], [-2.04, 3.81, 28.03], [0.69, 7.21, 28.17], [-5.6, 4.21, 29.26], [-2.8, 9.0, 29.39], [-5.13, 4.82, 44.53], [-5.42, 6.48, 43.19], [-5.13, 4.81, 41.73], [-5.41, 6.44, 39.36], [-5.12, 4.78, 37.97], [-5.41, 6.45, 36.58], [-5.16, 4.84, 34.16], [-5.43, 6.52, 32.79], [-5.17, 4.77, 31.46], [-3.28, 10.49, 44.53], [-3.57, 12.14, 43.19], [-3.28, 10.47, 41.73], [-3.56, 12.11, 39.36], [-3.27, 10.45, 37.97], [-3.56, 12.11, 36.58], [-3.33, 10.49, 34.26], [-3.6, 12.16, 32.83], [-3.35, 10.5, 31.5], [-4.2, 7.66, 44.53], [-4.49, 9.31, 43.19], [-4.2, 7.64, 41.73], [-4.48, 9.27, 39.36], [-4.2, 7.62, 37.97], [-4.49, 9.28, 36.58], [-4.23, 7.66, 34.21], [-4.53, 9.28, 32.8], [-4.24, 7.69, 31.37], [3.24, 6.52, 44.53], [-1.69, 1.94, 43.19], [3.23, 6.51, 41.73], [-1.68, 1.91, 39.36], [3.24, 6.48, 37.97], [-1.68, 1.91, 36.58], [3.2, 6.56, 34.17], [-1.75, 1.98, 32.78], [3.2, 6.53, 31.37], [2.31, 3.69, 44.53], [2.02, 5.34, 43.19], [2.31, 3.68, 41.73], [2.03, 5.31, 39.36], [2.32, 3.65, 37.97], [2.03, 5.31, 36.58], [2.28, 3.7, 34.19], [1.99, 5.39, 32.84], [2.21, 3.7, 31.48], [-6.99, 7.09, 44.53], [1.1, 2.51, 43.19], [-6.99, 7.08, 41.73], [1.11, 2.48, 39.36], [-6.98, 7.05, 37.97], [1.1, 2.48, 36.58], [-7.02, 7.08, 34.25], [1.05, 2.48, 32.84], [-7.01, 7.07, 31.46], [-3.26, 2.56, 44.53], [-3.55, 4.21, 43.19], [-3.26, 2.54, 41.73], [-3.54, 4.18, 39.36], [-3.26, 2.52, 37.97], [-3.55, 4.18, 36.58], [-3.3, 2.55, 34.25], [-3.54, 4.22, 32.85], [-3.33, 2.58, 31.48], [0.45, 5.96, 44.53], [0.16, 7.61, 43.19], [0.45, 5.94, 41.73], [0.17, 7.57, 39.36], [0.46, 5.92, 37.97], [0.16, 7.58, 36.58], [0.42, 5.94, 34.25], [0.13, 7.61, 32.83], [0.42, 6.01, 31.49], [-0.48, 3.12, 44.53], [-0.77, 4.78, 43.19], [-0.48, 3.11, 41.73], [-0.76, 4.74, 39.36], [-0.47, 3.09, 37.97], [-0.76, 4.75, 36.58], [-0.51, 3.15, 34.16], [-0.81, 4.79, 32.76], [-0.54, 3.06, 31.37], [-1.41, 8.22, 44.53], [-1.71, 9.87, 43.19], [-1.42, 8.21, 41.73], [-1.7, 9.84, 39.36], [-1.41, 8.18, 37.97], [-1.7, 9.84, 36.58], [-1.44, 8.19, 34.22], [-1.79, 9.86, 32.88], [-1.52, 8.21, 31.46], [-2.34, 5.39, 44.53], [-2.63, 7.04, 43.19], [-2.34, 5.38, 41.73], [-2.62, 7.01, 39.36], [-2.33, 5.35, 37.97], [-2.62, 7.01, 36.58], [-2.36, 5.39, 34.22], [-2.71, 7.05, 32.79], [-2.38, 5.41, 31.43]], "relaxed_positions_A": [[-4.66, 6.71, 7.46], [-2.72, 6.94, 6.67], [-5.64, 9.33, 9.07], [4.58, 6.24, 8.55], [-6.25, 6.87, 8.85], [-3.46, 10.24, 8.55], [-2.96, 7.06, 10.42], [-1.0, 3.14, 10.58], [-5.05, 6.19, 10.7], [1.16, 3.95, 10.84], [-8.38, 6.23, 12.58], [-6.06, 9.35, 12.58], [-3.88, 9.9, 12.58], [-5.97, 7.1, 12.58], [1.18, 3.96, 14.33], [-5.12, 6.23, 14.53], [-0.94, 3.12, 14.53], [-3.01, 7.08, 14.72], [2.32, 3.12, 16.47], [-8.38, 6.23, 16.47], [-6.2, 6.79, 16.47], [-3.65, 10.22, 16.47], [-3.01, 7.08, 18.21], [-0.94, 3.12, 18.41], [-5.12, 6.23, 18.41], [1.18, 3.96, 18.6], [0.0, 0.0, 20.35], [2.32, 3.12, 20.35], [-3.88, 9.9, 20.35], [-5.97, 7.1, 20.35], [1.18, 3.96, 22.1], [-5.12, 6.23, 22.29], [-0.94, 3.12, 22.29], [-3.01, 7.08, 22.49], [2.32, 3.12, 24.23], [0.0, 0.0, 24.23], [-6.2, 6.79, 24.23], [-3.65, 10.22, 24.23], [-2.9, 6.98, 26.13], [-0.96, 3.04, 26.16], [1.43, 6.29, 26.18], [1.11, 4.01, 26.24], [-0.02, 0.19, 28.98], [2.24, 3.09, 27.93], [-4.04, 10.09, 27.91], [-6.01, 7.14, 28.12], [0.97, 4.1, 29.54], [-2.09, 1.85, 29.34], [1.84, 6.71, 7.46], [-0.85, 0.71, 6.67], [-3.77, 3.1, 9.07], [-1.93, 6.24, 8.55], [0.25, 6.87, 8.85], [-1.59, 4.01, 8.55], [-1.09, 0.83, 10.42], [-2.87, 9.37, 10.58], [1.45, 6.19, 10.7], [-0.72, 10.18, 10.84], [-1.87, 6.23, 12.58], [0.45, 9.35, 12.58], [-2.01, 3.67, 12.58], [0.54, 7.1, 12.58], [-0.69, 10.19, 14.33], [1.38, 6.23, 14.53], [-2.81, 9.35, 14.53], [-1.14, 0.84, 14.72], [0.45, 9.35, 16.47], [-1.87, 6.23, 16.47], [0.31, 6.79, 16.47], [-1.78, 3.98, 16.47], [-1.14, 0.84, 18.21], [-2.81, 9.35, 18.41], [1.38, 6.23, 18.41], [-5.32, 3.96, 18.6], [-1.87, 6.23, 20.35], [0.45, 9.35, 20.35], [-2.01, 3.67, 20.35], [0.54, 7.1, 20.35], [-5.32, 3.96, 22.1], [1.38, 6.23, 22.29], [-2.81, 9.35, 22.29], [-1.14, 0.84, 22.49], [0.45, 9.35, 24.23], [-1.87, 6.23, 24.23], [0.31, 6.79, 24.23], [-1.78, 3.98, 24.23], [-1.02, 0.76, 26.08], [-2.85, 9.26, 26.16], [-5.1, 6.31, 26.2], [-0.77, 10.25, 26.19], [-2.05, 6.43, 28.91], [-4.17, 3.16, 27.85], [-2.04, 3.76, 28.03], [0.66, 7.2, 28.12], [-5.6, 4.17, 29.28], [-2.84, 8.97, 29.39], [-5.13, 4.81, 44.54], [-5.42, 6.46, 43.2], [-5.13, 4.8, 41.75], [-5.41, 6.43, 39.37], [-5.12, 4.77, 37.98], [-5.41, 6.43, 36.59], [-5.16, 4.83, 34.15], [-5.42, 6.49, 32.78], [-5.16, 4.72, 31.45], [-3.28, 10.47, 44.54], [-3.57, 12.13, 43.2], [-3.28, 10.46, 41.75], [-3.56, 12.09, 39.37], [-3.27, 10.43, 37.98], [-3.56, 12.1, 36.59], [-3.31, 10.48, 34.27], [-3.59, 12.14, 32.87], [-3.34, 10.48, 31.5], [-4.2, 7.64, 44.54], [-4.5, 9.29, 43.2], [-4.21, 7.63, 41.75], [-4.49, 9.26, 39.37], [-4.2, 7.6, 37.98], [-4.49, 9.26, 36.59], [-4.23, 7.64, 34.21], [-4.53, 9.29, 32.81], [-4.22, 7.7, 31.37], [3.23, 6.51, 44.54], [-1.69, 1.93, 43.2], [3.23, 6.49, 41.75], [-1.68, 1.9, 39.37], [3.24, 6.47, 37.98], [-1.69, 1.9, 36.59], [3.22, 6.56, 34.16], [-1.73, 1.97, 32.8], [3.23, 6.53, 31.4], [2.31, 3.68, 44.54], [2.02, 5.33, 43.2], [2.31, 3.66, 41.75], [2.03, 5.29, 39.37], [2.32, 3.64, 37.98], [2.02, 5.3, 36.59], [2.3, 3.69, 34.19], [2.0, 5.39, 32.85], [2.21, 3.7, 31.49], [-6.99, 7.08, 44.54], [1.09, 2.5, 43.2], [-6.99, 7.06, 41.75], [1.1, 2.46, 39.37], [-6.99, 7.04, 37.98], [1.1, 2.47, 36.59], [-7.01, 7.09, 34.24], [1.07, 2.48, 32.86], [-6.99, 7.04, 31.47], [-3.27, 2.54, 44.54], [-3.56, 4.2, 43.2], [-3.27, 2.53, 41.75], [-3.55, 4.16, 39.37], [-3.26, 2.5, 37.98], [-3.55, 4.17, 36.59], [-3.31, 2.55, 34.27], [-3.54, 4.2, 32.87], [-3.29, 2.55, 31.48], [0.45, 5.94, 44.54], [0.15, 7.59, 43.2], [0.44, 5.93, 41.75], [0.16, 7.56, 39.37], [0.45, 5.9, 37.98], [0.16, 7.56, 36.59], [0.43, 5.93, 34.24], [0.13, 7.6, 32.82], [0.44, 6.0, 31.45], [-0.48, 3.11, 44.54], [-0.77, 4.76, 43.2], [-0.48, 3.1, 41.75], [-0.76, 4.73, 39.37], [-0.47, 3.07, 37.98], [-0.76, 4.73, 36.59], [-0.51, 3.15, 34.17], [-0.79, 4.78, 32.76], [-0.5, 3.06, 31.37], [-1.42, 8.21, 44.54], [-1.71, 9.86, 43.2], [-1.42, 8.19, 41.75], [-1.7, 9.83, 39.37], [-1.41, 8.17, 37.98], [-1.7, 9.83, 36.59], [-1.43, 8.18, 34.2], [-1.78, 9.85, 32.89], [-1.51, 8.22, 31.43], [-2.34, 5.38, 44.54], [-2.63, 7.03, 43.2], [-2.34, 5.36, 41.75], [-2.62, 6.99, 39.37], [-2.34, 5.34, 37.98], [-2.63, 7.0, 36.59], [-2.35, 5.39, 34.21], [-2.69, 7.05, 32.79], [-2.36, 5.4, 31.46]], "largest_force_eV_per_A": 0.019}, "notes_on_the_results": {"warnings": ["Cu₂HgGeS₄'s bare levels, and so the dipole, are those of its partly filled plane, and may be far from a real surface's. So may the line-up, where the crystals hardly bond.", "The Fermi level has reached r²SCAN's own valence band, whose carriers hold it back, so the barriers are less sure. The edges are read just behind the relaxed atoms.", "The joined cell has rearranged, moving an atom of Cu in Cu₂HgGeS₄ by 1.9 Å, and another search could end elsewhere.", "The crystals have begun to react or mix, and the values include that. These atoms have lost at least half of their shortest bonds to their own crystal, and are bonded to the other: 1 S of Cu₂HgGeS₄ (from Cu to Pt)."]}, "run_times": ["structure search with the learned potential PET-MAD and D3 (195 atoms): 313 s on 16 vCPUs (AMD EPYC).", "r²SCAN+rVV10 potentials and edges of a bulk crystal in our DFT code (8 atoms): 6 s on 16 vCPUs (AMD EPYC).", "HSE06 band edges of a bulk crystal in our DFT code (8 atoms): 14 s on 16 vCPUs (AMD EPYC).", "r²SCAN+rVV10 relaxation of a slab in our DFT code, 3 runs (96 to 195 atoms): 90 to 639 s each on 16 vCPUs (AMD EPYC).", "r²SCAN+rVV10 single point of a slab in our DFT code (195 atoms): 269 s on 60 vCPUs (AMD EPYC).", "r²SCAN+rVV10 single point of a slab in our DFT code, 2 runs (96 to 99 atoms): 131 to 179 s each on 16 vCPUs (AMD EPYC)."]}